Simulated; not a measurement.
{"series": "Ordered monolayers: R–COOH → RCOO* + ½ H₂; bare RuAl(110); 3.99 molecules per nm²", "what_changes": "the tail", "about": "These values are gathered from the members' own records, and the series may have further members that aren't given here. A pair of members is compared in the methods that have both. The methods disagree on it if two put it in opposite orders, each by more than any stated margin, and it's otherwise too close to tell if one is within that margin. Signs are counted likewise. A percentage is null where the mean size is within the margin. Agreement between methods doesn't show that they're right.", "quantities": [{"quantity": "the energy of the equation, per molecule, in eV", "members": [{"member": "R = ethyl", "rev-vdW-DF2": -1.43, "r²SCAN+rVV10": -1.48, "optB88-vdW": -1.55, "BEEF-vdW": -1.14}, {"member": "R = butyl", "rev-vdW-DF2": -1.61, "r²SCAN+rVV10": -1.63, "optB88-vdW": -1.84, "BEEF-vdW": -1.36}, {"member": "R = pentafluorophenyl", "rev-vdW-DF2": -1.81, "r²SCAN+rVV10": -1.95, "optB88-vdW": -2.12, "BEEF-vdW": -1.57}, {"member": "R = phenyl", "rev-vdW-DF2": -1.67, "r²SCAN+rVV10": -1.76, "optB88-vdW": -1.87, "BEEF-vdW": -1.37}, {"member": "R = benzyl", "rev-vdW-DF2": -1.81, "r²SCAN+rVV10": -1.91, "optB88-vdW": -2.09, "BEEF-vdW": -1.32}, {"member": "R = octyl", "rev-vdW-DF2": -1.95, "r²SCAN+rVV10": -1.97, "optB88-vdW": -2.32, "BEEF-vdW": -1.64}, {"member": "R = 11-aminoundecyl", "rev-vdW-DF2": -2.32, "r²SCAN+rVV10": -2.35, "optB88-vdW": -2.83, "BEEF-vdW": -1.94}, {"member": "R = 11-hydroxyundecyl", "rev-vdW-DF2": -2.22, "r²SCAN+rVV10": -2.3, "optB88-vdW": -2.68, "BEEF-vdW": -1.75}, {"member": "R = undec-10-enyl", "rev-vdW-DF2": -2.17, "r²SCAN+rVV10": -2.19, "optB88-vdW": -2.64, "BEEF-vdW": -1.83}, {"member": "R = undecyl", "rev-vdW-DF2": -2.19, "r²SCAN+rVV10": -2.22, "optB88-vdW": -2.67, "BEEF-vdW": -1.82}, {"member": "R = 12,12,12-trifluorododecyl", "rev-vdW-DF2": -2.29, "r²SCAN+rVV10": -2.34, "optB88-vdW": -2.78, "BEEF-vdW": -1.97}, {"member": "R = biphenyl-4-yl", "rev-vdW-DF2": -1.98, "r²SCAN+rVV10": -2.07, "optB88-vdW": -2.29, "BEEF-vdW": -1.65}, {"member": "R = dodecyl", "rev-vdW-DF2": -2.25, "r²SCAN+rVV10": -2.3, "optB88-vdW": -2.73, "BEEF-vdW": -1.89}, {"member": "R = octadecyl", "rev-vdW-DF2": -2.82, "r²SCAN+rVV10": -2.84, "optB88-vdW": -3.55, "BEEF-vdW": -2.33}], "agreement": {"margin": 0.1, "r²SCAN+rVV10 against rev-vdW-DF2": {"on_each_member's_sign": {"agree": 14, "disagree": 0}, "on_each_pair's_order": {"agree": 74, "disagree": 0, "too_close_to_tell": 17}, "mean_difference": -0.0564, "mean_absolute_difference_as_percent_of_the_mean_size": 2.8, "mean_absolute_difference_in_changes_between_members_as_percent_of_their_mean_size": 10.3}, "optB88-vdW against rev-vdW-DF2": {"on_each_member's_sign": {"agree": 14, "disagree": 0}, "on_each_pair's_order": {"agree": 76, "disagree": 0, "too_close_to_tell": 15}, "mean_difference": -0.389, "mean_absolute_difference_as_percent_of_the_mean_size": 19.1, "mean_absolute_difference_in_changes_between_members_as_percent_of_their_mean_size": 44.0}, "BEEF-vdW against rev-vdW-DF2": {"on_each_member's_sign": {"agree": 14, "disagree": 0}, "on_each_pair's_order": {"agree": 71, "disagree": 0, "too_close_to_tell": 20}, "mean_difference": 0.353, "mean_absolute_difference_as_percent_of_the_mean_size": 17.3, "mean_absolute_difference_in_changes_between_members_as_percent_of_their_mean_size": 22.7}}}, {"quantity": "the change of work function, in eV"}]}